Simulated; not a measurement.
{"formula": "Pd6ScO8", "space_group": "Fm-3m", "property": "Bader charges", "method": {"name": "r²SCAN, with Bader's analysis of the density", "program": "our DFT code", "known_error": "In our tests on over 100 crystals, our DFT code's and VASP's mean charges of an element differed by 0.01 e in the median, and by about 0.3 e at most, in perchlorates, where our DFT code's match a calculation with all the electrons."}, "notes": ["A Bader charge is not an oxidation state: in a salt it's usually smaller, and in an alloy it also counts how the atoms share the space.", "Our own script averages the atoms' charges, and gives any maximum of the density on a bond between two like atoms of a non-metal or metalloid to those atoms.", "Electrons between the atoms, as in an electride, count as an atom's unless the density has a maximum there."], "values": {"mean_charges_e": {"Pd": 0.96, "Sc": 2.17, "O": -0.99}, "mean_basin_volumes_Å3": {"Pd": 19.5, "Sc": 8.4, "O": 10.5}}, "structure": {"cell": {"a": 9.475}, "sites": [["Pd", "24d", 0, 0.25, 0.25], ["Sc", "4a", 0, 0, 0], ["O", "32f", 0.1363, 0.1363, 0.1363]], "relaxed_in": "r²SCAN", "starting_structure": "a guess, made by putting other elements into another crystal's structure, and relaxing or resizing it with learned potentials"}, "ground_state": {"method": "r²SCAN", "program": "our DFT code", "energy_above_hull_meV_per_atom": 20, "magnetic_order": "none"}, "notes_on_the_results": {"notes": ["The remaining notes are on the crystal's structure and ground state.", "The ground state's Fermi level lies about 0.2 eV below a gap of about 1.5 eV, with 1 hole between them for every 15 atoms."]}, "run_times": {"this_property": ["Our DFT code, r²SCAN single point with Bader charges (15 atoms, 432 k-points): 15 s on 4 vCPUs (AMD EPYC)."]}}